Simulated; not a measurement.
{"material": "P-4m2 AlGaAs₂(112) [zincblende (110)] on Pm-3m RbHgF₃(110)", "family": "junctions of semiconductors and insulators", "design": {"substrate": "RbHgF3", "film": "AlGaAs2", "fit": 1}, "method": "One abrupt interface between two stoichiometric slabs in vacuum, at 0 K, with the film strained to the substrate. Indices are on the axes of each space group's standard setting. Each crystal was relaxed beforehand in r²SCAN+rVV10 in VASP. The learned potential PET-MAD ranked its faces and endings, and with D3 chose the arrangement, and but for magnetic metals and some other magnets set the film's thinning and inner displacements and each slab's far face, which DFT holds as they are. r²SCAN+rVV10 in our DFT code (PAW, 480 eV, dipole correction) relaxed up to 6 Å on each side of the interface, and the same atoms of each slab alone, for up to three pairs of endings. The values are those of the pair with the highest work of separation less the cost of its two cuts, which is the potential's less what the bare slabs gain in DFT. Band edges are those of the unstrained bulk crystals in HSE06, plus any spin–orbit shift from r²SCAN in VASP, lined up by the atoms' potentials in each slab's middle, and followed to the interface along any field there.", "check_against_measurements": {"summary": "The valence offsets were compared with published measurements on 103 pairs, whatever face was measured, and the conduction offsets on 40, many of them derived from measured gaps. They were 0.91 and 0.93 eV off (root mean square). Half of the valence offsets were within 0.38 eV, but 19 missed by over 1 eV, and the worst by 3.9 eV. Sorted afterwards, those with a face that is said to be made neutral by a partly filled plane, or with a warning of a field, did no better than predicting no change, and those with a gap of over 6 eV were about 1.2 eV off. The work and the dipole are unchecked. About a fifth of the library was added after this comparison: most of its magnets, ordered alloys and semimetals, every crystal of over 24 atoms, and those with Pr, Nd or a noble gas.", "properties": {"valence offset": {"bar": "missed, with a mean error in a change of 0.92 eV, against a bar of 0.35 and 1.76 for predicting no change", "least_change_taken_as_resolved": "0.95 eV"}, "conduction offset": {"bar": "missed, with a mean error in a change of 0.70 eV, against a bar of 0.35 and 1.42 for predicting no change", "least_change_taken_as_resolved": "0.95 eV"}}}, "warnings": ["AlGaAs₂ is a small ordered cell, which stands for a crystal whose mixed atoms are usually disordered. Its gap and band edges may differ from a random one's by a few tenths of an eV.", "Nothing tests how far the two crystals would react in time, or whether this interface could be grown. Other faces, endings or oxygen contents can give very different values."], "caution": "Some of these results are doubtful; see the notes after them.", "substrate": {"formula": "RbHgF3", "space_group": "Pm-3m", "lattice_lengths_A": [4.53, 4.53, 4.53], "face": "(110)", "cells_in_the_ending": 1, "outer_planes_before_relaxing": "F, RbHgF at 1.6 Å (the cut goes through a plane of F₂, and leaves it partly filled, with F)", "on_the_relaxed_bare_face": "each element's outermost atom lies at a depth of 0.0 Å for F, 1.2 Å for Hg and 1.2 Å for Rb", "hse06_gap_eV": 2.22, "r2scan_rvv10_gap_without_spin_orbit_coupling_eV": 1.08, "spin_orbit_coupling_included": true, "bare_ionisation_energy_eV": 7.3, "bare_electron_affinity_eV": 5.08}, "film": {"formula": "AlGaAs2", "space_group": "P-4m2", "lattice_lengths_A": [3.996, 3.996, 5.672], "face": "(112)", "cells_in_the_ending": 1, "outer_planes_before_relaxing": "AlGaAs₂, AlGaAs₂ at 2.0 Å", "on_the_relaxed_bare_face": "each element's outermost atom lies at a depth of 0.0 Å for As, 0.7 Å for Al and 0.7 Å for Ga", "note": "The lattice lengths are the unstrained crystal's, and the bare levels the strained film's.", "hse06_gap_eV": 1.75, "r2scan_rvv10_gap_without_spin_orbit_coupling_eV": 1.46, "spin_orbit_coupling_included": true, "bare_ionisation_energy_eV": 5.39, "bare_electron_affinity_eV": 3.64}, "fit": "2 cells of AlGaAs₂(112) on 3 of RbHgF₃(110), with [11-1] along [1-11], in 87.0 Å² and 193 atoms; the film is strained by −1.8% and −2.0% in the plane and +1.2% along its normal", "values": {"valence_offset_eV": 1.94, "conduction_offset_eV": 1.46, "work_of_separation_J_per_m2": 1.66, "shortest_distance_across_A": 1.71, "interface_dipole_eV": 0.03, "alignment": "staggered (type II), with the lower conduction edge in RbHgF₃ and the higher valence edge in AlGaAs₂"}, "standard_errors": {"valence_offset_eV": 0.2, "conduction_offset_eV": 0.2, "interface_dipole_eV": 0.2}, "definitions": {"valence_offset_eV": "The film's valence edge less the substrate's.", "conduction_offset_eV": "The film's conduction edge less the substrate's.", "work_of_separation_J_per_m2": "The energy to part the interface into two relaxed slabs, with the film still strained.", "shortest_distance_across_A": "The shortest distance between an atom of the substrate and one of the film.", "interface_dipole_eV": "How far joining raises the film's levels against the substrate's, from where a common vacuum level puts them.", "standard_errors": "Rough allowances for tied endings, a field in a slab, charge in r²SCAN's bands or a semimetal's gap on the k-mesh. They aren't statistical, and leave out the method's own error."}, "search": ["the learned potential PET-MAD, with D3's dispersion, relaxed 32 placings, and has a work of separation of 1.69 J/m² for this one", "RbHgF₃ ends, before relaxing and in one cell of its face, in F, RbHgF at 1.6 Å (the cut goes through a plane of F₂, and leaves it partly filled, with F)", "AlGaAs₂ ends, before relaxing and in one cell of its face, in AlGaAs₂, AlGaAs₂ at 2.0 Å", "AlGaAs₂'s indices are on its ordered cell's axes, and its (112) is the (110) face of its parent zincblende"], "other_endings": [], "bonding": "shortest distance across 1.71 Å (Al–F, the film's atom first); contacts within 1.17 times their covalent radii and 0.7 Å of both atoms' shortest: Al–F 2.3 per nm² at 1.71–1.73 Å, Ga–F 2.3 per nm² at 1.85–1.87 Å, As–Hg 2.3 per nm² at 2.48–2.57 Å, As–Rb 2.3 per nm² at 3.44–3.45 Å", "structure": {"cell_A": [[4.53, 6.406, 0.0], [-9.059, 6.406, 0.0], [0.0, 0.0, 57.6]], "symbols": "F Rb Hg F F F Rb Hg F F F Rb Hg F F F Rb Hg F F F Rb Hg F F F Rb Hg F F F Rb Hg F F F Rb Hg F F F Rb Hg F F F Rb Hg F F F Rb Hg F F F Rb Hg F F F Rb Hg F F F Rb Hg F F F Rb Hg F F F Rb Hg F F F Rb Hg F F F Rb Hg F F F Rb Hg F F F Rb Hg F F F Rb Hg F F As Ga Al As As Ga Al As As Ga Al As As Ga Al As As Ga Al As As Ga Al As As Ga Al As As Ga Al As As Ga Al As As Ga Al As As Ga Al As As Ga Al As As Ga Al As As Ga Al As As Ga Al As As Ga Al As As Ga Al As As Ga Al As As Ga Al As As Ga Al As As Ga Al As As Ga Al As", "substrate_atoms": 105, "positions_from_the_learned_potential_A": [[-2.27, 11.1, 7.14], [-4.53, 5.85, 8.4], [-2.26, 9.37, 8.27], [-4.53, 9.27, 8.78], [-2.26, 7.43, 9.17], [-2.28, 10.94, 10.14], [-4.54, 9.68, 11.57], [-2.26, 6.44, 11.32], [-4.53, 6.58, 11.45], [-2.26, 11.21, 12.97], [-2.26, 8.01, 12.97], [-4.53, 6.41, 14.57], [-2.26, 9.61, 14.57], [-4.53, 9.61, 14.57], [-2.26, 8.01, 16.17], [-2.26, 11.21, 16.17], [-4.53, 9.61, 17.77], [-2.26, 6.41, 17.77], [-4.53, 6.41, 17.77], [-2.26, 11.21, 19.37], [-2.26, 8.01, 19.37], [-4.53, 6.41, 20.97], [-2.26, 9.61, 20.97], [-4.53, 9.61, 20.97], [-2.26, 8.01, 22.57], [-2.26, 11.21, 22.57], [-4.58, 9.49, 24.02], [-2.25, 6.47, 24.17], [-4.49, 6.54, 23.94], [-6.59, 4.72, 25.86], [-2.47, 8.13, 26.21], [-4.63, 6.52, 26.76], [-1.65, 9.58, 27.7], [-4.54, 10.6, 28.67], [-6.63, 7.58, 28.63], [2.26, 4.7, 7.14], [-4.53, 12.25, 8.4], [-6.79, 9.37, 8.27], [0.0, 2.86, 8.78], [-6.79, 7.43, 9.17], [2.25, 4.53, 10.14], [-0.01, 3.27, 11.57], [-6.79, 6.44, 11.32], [0.0, 0.18, 11.45], [2.26, 4.8, 12.97], [-6.79, 8.01, 12.97], [0.0, 0.0, 14.57], [2.26, 3.2, 14.57], [0.0, 3.2, 14.57], [-6.79, 8.01, 16.17], [2.26, 4.8, 16.17], [0.0, 3.2, 17.77], [-6.79, 6.41, 17.77], [0.0, 0.0, 17.77], [2.26, 4.8, 19.37], [-6.79, 8.01, 19.37], [0.0, 0.0, 20.97], [2.26, 3.2, 20.97], [0.0, 3.2, 20.97], [-6.79, 8.01, 22.57], [2.26, 4.8, 22.57], [0.22, 3.1, 23.94], [-6.82, 6.34, 24.15], [-0.11, 0.09, 24.1], [2.95, 4.21, 26.0], [-6.78, 7.91, 25.64], [-8.7, 6.41, 26.98], [2.07, 4.11, 27.88], [-0.33, 3.05, 26.78], [0.21, 7.84, 28.81], [-2.27, 4.7, 7.14], [0.0, 5.85, 8.4], [-2.26, 2.96, 8.27], [0.0, 9.27, 8.78], [2.27, 7.43, 9.17], [-2.28, 4.53, 10.14], [-4.54, 3.27, 11.57], [2.27, 6.44, 11.32], [0.0, 6.58, 11.45], [-2.26, 4.8, 12.97], [-2.26, 1.6, 12.97], [0.0, 6.41, 14.57], [-2.26, 3.2, 14.57], [0.0, 9.61, 14.57], [-2.26, 1.6, 16.17], [-2.26, 4.8, 16.17], [0.0, 9.61, 17.77], [2.26, 6.41, 17.77], [0.0, 6.41, 17.77], [-2.26, 4.8, 19.37], [-2.26, 1.6, 19.37], [0.0, 6.41, 20.97], [-2.26, 3.2, 20.97], [0.0, 9.61, 20.97], [-2.26, 1.6, 22.57], [-2.26, 4.8, 22.57], [-4.56, 3.49, 23.81], [2.23, 6.35, 24.26], [0.0, 6.1, 24.25], [-2.67, 4.82, 25.67], [2.12, 6.73, 26.5], [-0.63, 6.09, 27.01], [-2.38, 2.66, 26.83], [0.16, 8.85, 26.28], [-2.27, 4.35, 28.72], [1.05, 4.4, 50.46], [-5.58, 6.71, 49.75], [-3.32, 9.9, 49.77], [-1.22, 1.22, 50.45], [-4.77, 10.94, 48.16], [1.99, 3.76, 48.27], [-0.29, 0.54, 48.29], [-7.06, 7.73, 48.15], [-1.35, 1.32, 46.19], [-3.65, 10.14, 46.14], [-5.93, 6.94, 46.13], [0.89, 4.51, 46.17], [-7.04, 7.74, 44.13], [-0.27, 0.54, 44.14], [1.99, 3.75, 44.13], [-4.78, 10.93, 44.14], [0.88, 4.53, 42.11], [-5.94, 6.94, 42.11], [-3.67, 10.15, 42.11], [-1.39, 1.32, 42.11], [-4.79, 10.93, 40.08], [1.98, 3.73, 40.08], [-0.28, 0.54, 40.08], [-7.05, 7.72, 40.08], [-1.39, 1.32, 38.05], [-3.68, 10.13, 38.06], [-5.95, 6.94, 38.05], [0.87, 4.51, 38.06], [-7.06, 7.72, 36.03], [-0.29, 0.52, 36.03], [1.98, 3.73, 36.03], [-4.8, 10.91, 36.03], [0.86, 4.5, 34.01], [-5.92, 6.92, 34.01], [-3.66, 10.14, 34.02], [-1.38, 1.3, 34.0], [-4.82, 10.98, 32.07], [2.0, 3.69, 31.98], [-0.28, 0.6, 31.92], [-7.03, 7.68, 31.99], [-1.18, 1.26, 29.79], [-3.7, 9.97, 30.2], [-5.81, 6.97, 29.99], [0.87, 4.58, 29.98], [-3.47, 7.61, 50.46], [-1.05, 3.51, 49.75], [1.21, 6.69, 49.77], [-5.75, 4.43, 50.45], [-0.24, 7.73, 48.16], [-2.54, 6.96, 48.27], [-4.82, 3.75, 48.29], [-2.53, 4.53, 48.15], [-5.88, 4.52, 46.19], [0.88, 6.94, 46.14], [-1.4, 3.74, 46.13], [-3.64, 7.71, 46.17], [-2.51, 4.54, 44.13], [-4.8, 3.75, 44.14], [-2.54, 6.95, 44.13], [-0.25, 7.73, 44.14], [-3.65, 7.74, 42.11], [-1.41, 3.74, 42.11], [0.86, 6.95, 42.11], [-5.92, 4.52, 42.11], [-0.26, 7.73, 40.08], [-2.55, 6.94, 40.08], [-4.81, 3.74, 40.08], [-2.52, 4.52, 40.08], [-5.92, 4.52, 38.05], [0.85, 6.93, 38.06], [-1.42, 3.73, 38.05], [-3.66, 7.71, 38.06], [-2.53, 4.52, 36.03], [-4.82, 3.72, 36.03], [-2.55, 6.93, 36.03], [-0.27, 7.71, 36.03], [-3.63, 7.72, 34.0], [-1.43, 3.71, 34.01], [0.87, 6.92, 34.04], [-5.9, 4.5, 33.96], [-0.27, 7.7, 32.07], [-2.57, 6.93, 31.92], [-4.79, 3.69, 31.89], [-2.52, 4.5, 32.0], [-5.99, 4.5, 29.87], [1.1, 7.03, 30.2], [-1.4, 3.64, 30.02], [-3.49, 7.61, 29.82]], "relaxed_positions_A": [[-2.27, 11.1, 7.14], [-4.53, 5.85, 8.4], [-2.26, 9.37, 8.27], [-4.53, 9.27, 8.78], [-2.26, 7.43, 9.17], [-2.28, 10.94, 10.14], [-4.54, 9.68, 11.57], [-2.26, 6.44, 11.32], [-4.53, 6.58, 11.45], [-2.26, 11.21, 12.97], [-2.26, 8.01, 12.97], [-4.53, 6.41, 14.57], [-2.26, 9.61, 14.57], [-4.53, 9.61, 14.57], [-2.26, 8.01, 16.17], [-2.26, 11.21, 16.17], [-4.53, 9.61, 17.77], [-2.26, 6.41, 17.77], [-4.53, 6.41, 17.77], [-2.26, 11.21, 19.37], [-2.26, 8.01, 19.37], [-4.53, 6.41, 20.97], [-2.26, 9.61, 20.97], [-4.53, 9.61, 20.97], [-2.26, 8.01, 22.57], [-2.26, 11.21, 22.57], [-4.51, 9.45, 24.15], [-2.24, 6.44, 24.2], [-4.47, 6.49, 23.88], [-6.64, 4.65, 25.75], [-2.47, 8.03, 26.07], [-4.59, 6.35, 26.76], [-1.62, 9.53, 27.68], [-4.59, 10.62, 28.56], [-6.64, 7.64, 28.57], [2.26, 4.7, 7.14], [-4.53, 12.25, 8.4], [-6.79, 9.37, 8.27], [0.0, 2.86, 8.78], [-6.79, 7.43, 9.17], [2.25, 4.53, 10.14], [-0.01, 3.27, 11.57], [-6.79, 6.44, 11.32], [0.0, 0.18, 11.45], [2.26, 4.8, 12.97], [-6.79, 8.01, 12.97], [0.0, 0.0, 14.57], [2.26, 3.2, 14.57], [0.0, 3.2, 14.57], [-6.79, 8.01, 16.17], [2.26, 4.8, 16.17], [0.0, 3.2, 17.77], [-6.79, 6.41, 17.77], [0.0, 0.0, 17.77], [2.26, 4.8, 19.37], [-6.79, 8.01, 19.37], [0.0, 0.0, 20.97], [2.26, 3.2, 20.97], [0.0, 3.2, 20.97], [-6.79, 8.01, 22.57], [2.26, 4.8, 22.57], [0.21, 3.11, 23.99], [-6.81, 6.33, 24.15], [-0.08, 0.11, 24.04], [2.78, 4.25, 25.86], [-6.65, 7.88, 25.62], [-8.66, 6.43, 26.97], [2.01, 4.06, 27.82], [-0.28, 3.1, 26.7], [0.16, 7.85, 28.77], [-2.27, 4.7, 7.14], [0.0, 5.85, 8.4], [-2.26, 2.96, 8.27], [0.0, 9.27, 8.78], [2.27, 7.43, 9.17], [-2.28, 4.53, 10.14], [-4.54, 3.27, 11.57], [2.27, 6.44, 11.32], [0.0, 6.58, 11.45], [-2.26, 4.8, 12.97], [-2.26, 1.6, 12.97], [0.0, 6.41, 14.57], [-2.26, 3.2, 14.57], [0.0, 9.61, 14.57], [-2.26, 1.6, 16.17], [-2.26, 4.8, 16.17], [0.0, 9.61, 17.77], [2.26, 6.41, 17.77], [0.0, 6.41, 17.77], [-2.26, 4.8, 19.37], [-2.26, 1.6, 19.37], [0.0, 6.41, 20.97], [-2.26, 3.2, 20.97], [0.0, 9.61, 20.97], [-2.26, 1.6, 22.57], [-2.26, 4.8, 22.57], [-4.54, 3.44, 23.85], [2.25, 6.3, 24.27], [0.01, 6.15, 24.11], [-2.6, 4.72, 25.63], [2.15, 6.79, 26.42], [-0.58, 6.07, 26.95], [-2.35, 2.59, 27.14], [0.19, 8.87, 26.3], [-2.3, 4.51, 28.72], [1.04, 4.44, 50.44], [-5.59, 6.75, 49.73], [-3.33, 9.94, 49.75], [-1.23, 1.26, 50.43], [-4.78, 10.98, 48.14], [1.98, 3.8, 48.24], [-0.3, 0.58, 48.26], [-7.07, 7.78, 48.13], [-1.36, 1.36, 46.16], [-3.66, 10.18, 46.11], [-5.94, 6.98, 46.11], [0.88, 4.55, 46.15], [-7.06, 7.78, 44.11], [-0.28, 0.58, 44.11], [1.98, 3.79, 44.11], [-4.79, 10.98, 44.11], [0.87, 4.57, 42.08], [-5.95, 6.98, 42.09], [-3.69, 10.19, 42.08], [-1.4, 1.36, 42.08], [-4.8, 10.97, 40.06], [1.97, 3.78, 40.06], [-0.29, 0.58, 40.06], [-7.06, 7.76, 40.06], [-1.41, 1.36, 38.03], [-3.69, 10.18, 38.03], [-5.96, 6.98, 38.03], [0.86, 4.55, 38.03], [-7.07, 7.76, 36.0], [-0.3, 0.56, 36.01], [1.96, 3.77, 36.0], [-4.81, 10.95, 36.0], [0.84, 4.54, 33.97], [-5.94, 6.96, 34.0], [-3.69, 10.19, 33.98], [-1.38, 1.34, 33.95], [-4.84, 11.03, 32.0], [1.99, 3.73, 31.97], [-0.29, 0.65, 31.84], [-7.03, 7.72, 31.95], [-1.25, 1.38, 29.69], [-3.75, 10.02, 30.12], [-5.82, 7.04, 29.94], [0.86, 4.61, 29.95], [-3.49, 7.65, 50.44], [-1.06, 3.55, 49.73], [1.2, 6.74, 49.75], [-5.76, 4.47, 50.43], [-0.26, 7.78, 48.14], [-2.55, 7.0, 48.24], [-4.83, 3.79, 48.26], [-2.54, 4.57, 48.13], [-5.89, 4.56, 46.16], [0.87, 6.98, 46.11], [-1.41, 3.78, 46.11], [-3.65, 7.75, 46.15], [-2.53, 4.58, 44.11], [-4.81, 3.79, 44.11], [-2.55, 6.99, 44.11], [-0.26, 7.77, 44.11], [-3.66, 7.78, 42.08], [-1.42, 3.78, 42.09], [0.84, 6.99, 42.08], [-5.93, 4.56, 42.08], [-0.27, 7.77, 40.06], [-2.56, 6.98, 40.06], [-4.82, 3.78, 40.06], [-2.54, 4.56, 40.06], [-5.94, 4.56, 38.03], [0.84, 6.97, 38.03], [-1.43, 3.77, 38.03], [-3.67, 7.76, 38.03], [-2.54, 4.56, 36.0], [-4.83, 3.76, 36.01], [-2.57, 6.97, 36.0], [-0.28, 7.75, 36.0], [-3.66, 7.77, 33.96], [-1.44, 3.75, 34.0], [0.86, 6.97, 34.01], [-5.92, 4.54, 33.93], [-0.29, 7.74, 32.03], [-2.6, 6.99, 31.89], [-4.83, 3.74, 31.86], [-2.55, 4.57, 32.01], [-6.04, 4.54, 29.82], [1.07, 7.05, 30.17], [-1.44, 3.76, 30.02], [-3.49, 7.67, 29.75]], "largest_force_eV_per_A": 0.052}, "notes_on_the_results": {"warnings": ["RbHgF₃'s bare levels, and so the dipole, are those of its partly filled plane, and may be far from a real surface's. So may the line-up, where the crystals hardly bond.", "In r²SCAN's narrower gaps the two crystals' bands overlap, so charge that passes between them may make the offsets too small.", "The joined cell has rearranged, moving an atom of F in RbHgF₃ by 3.7 Å, and another search could end elsewhere.", "The crystals have begun to react or mix, and the values include that. These atoms have lost at least half of their shortest bonds to their own crystal, and are bonded to the other: 1 F of RbHgF₃ (from Hg to Ga) and 1 F of RbHgF₃ (from Hg to Al)."]}, "run_times": ["structure search with the learned potential PET-MAD and D3 (193 atoms): 574 s on 16 vCPUs (AMD EPYC).", "r²SCAN+rVV10 potentials and edges of a bulk crystal in our DFT code, 2 runs (4 to 5 atoms): 4 to 7 s each on 16 vCPUs (AMD EPYC, Intel Xeon).", "HSE06 band edges of a bulk crystal in our DFT code, 2 runs (4 to 5 atoms): 5 to 9 s each on 16 vCPUs (AMD EPYC).", "r²SCAN+rVV10 relaxation of a slab in our DFT code, 3 runs (88 to 193 atoms): 62 to 549 s each on 16 vCPUs (AMD EPYC, Intel Xeon).", "r²SCAN+rVV10 single point of a slab in our DFT code, 3 runs (88 to 193 atoms): 77 to 386 s each on 16 vCPUs (AMD EPYC, Intel Xeon)."]}